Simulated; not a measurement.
{"series": "Adsorption of the radicals CH3, NH2, OH and F on hydroxylated α-Al₂O₃(1-102), with 4.1 terminal OH and 4.1 bridging OH per nm²", "what_changes": "the element", "about": "These values are gathered from the members' own records, and the series may have further members that aren't given here. A pair of members is compared in the methods that have both. The methods disagree on it if two put it in opposite orders, each by more than any stated margin, and it's otherwise too close to tell if one is within that margin. Signs are counted likewise. A percentage is null where the mean size is within the margin. Agreement between methods doesn't show that they're right.", "quantities": [{"quantity": "adsorption energy, in eV", "methods_and_checks": ["Plane-wave PAW DFT, with one adsorbate in a periodic slab's cell. A learned potential proposed the poses, r²SCAN+rVV10 relaxed the best, and the other functionals took its lowest structure, which they relaxed again on metals and left as it was elsewhere, so another form may be lower in them. Each value is for the lowest structure found in which the adsorbate stays whole, counted from the clean slab and the free adsorbate, and is negative for binding. A member that reacted in every start, or in effect in its lowest structure, is missing. Reactions weren't searched for and no barrier was calculated, so a member with no remark on a lower product may be only metastable too. Members can also differ in their cell, as each one's coverage shows, and unlike surfaces in their slab's thickness and in how fully they're ended."], "members": [{"member": "NH2", "note": "0.8 per nm²; N bonded to the surface's Al at 1.95 Å, hydrogen-bonded; counted from a metastable form of the clean slab; its class is unchecked against measurements", "r²SCAN+rVV10": -1.78, "rev-vdW-DF2": -1.69, "RPBE-D3": -1.57, "HSE06-D3": -1.65, "ωB97M-V": -1.68}, {"member": "OH", "note": "0.8 per nm²; O bonded to the surface's Al at 1.78 Å, hydrogen-bonded, with 1 O–H bond of the slab opened; counted from a metastable form of the clean slab; its class is unchecked against measurements", "r²SCAN+rVV10": -2.03, "rev-vdW-DF2": -2.09, "RPBE-D3": -1.82, "HSE06-D3": -1.75, "ωB97M-V": -1.68}, {"member": "F", "note": "0.8 per nm²; F bonded to the surface's Al at 1.73 Å, hydrogen-bonded, with 1 Al–O and 1 O–H bonds of the slab opened; counted from a metastable form of the clean slab; its class is unchecked against measurements", "r²SCAN+rVV10": -3.34, "rev-vdW-DF2": -3.42, "RPBE-D3": -3.12, "HSE06-D3": -2.96, "ωB97M-V": -2.91}], "agreement": {"margin": 0.05, "all methods": {"on_each_member's_sign": {"agree": 3, "disagree": 0}, "on_each_pair's_order": {"agree": 2, "disagree": 0, "too_close_to_tell": 1}}, "rev-vdW-DF2 against r²SCAN+rVV10": {"on_each_member's_sign": {"agree": 3, "disagree": 0}, "on_each_pair's_order": {"agree": 3, "disagree": 0}, "mean_difference": -0.0167, "mean_absolute_difference_as_percent_of_the_mean_size": 3.2, "mean_absolute_difference_in_changes_between_members_as_percent_of_their_mean_size": 10.9}, "RPBE-D3 against r²SCAN+rVV10": {"on_each_member's_sign": {"agree": 3, "disagree": 0}, "on_each_pair's_order": {"agree": 3, "disagree": 0}, "mean_difference": 0.213, "mean_absolute_difference_as_percent_of_the_mean_size": 9.0, "mean_absolute_difference_in_changes_between_members_as_percent_of_their_mean_size": 0.6}, "HSE06-D3 against r²SCAN+rVV10": {"on_each_member's_sign": {"agree": 3, "disagree": 0}, "on_each_pair's_order": {"agree": 3, "disagree": 0}, "mean_difference": 0.263, "mean_absolute_difference_as_percent_of_the_mean_size": 11.0, "mean_absolute_difference_in_changes_between_members_as_percent_of_their_mean_size": 16.0}, "ωB97M-V against r²SCAN+rVV10": {"on_each_member's_sign": {"agree": 3, "disagree": 0}, "on_each_pair's_order": {"agree": 2, "disagree": 0, "too_close_to_tell": 1}, "mean_difference": 0.293, "mean_absolute_difference_as_percent_of_the_mean_size": 12.3, "mean_absolute_difference_in_changes_between_members_as_percent_of_their_mean_size": 21.2}}}]}